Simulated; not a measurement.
{"series": "Adsorption of SiHMe3 on Si(111)", "what_changes": "how the surface is ended", "about": "These values are gathered from the members' own records, and the series may have further members that aren't given here. A pair of members is compared in the methods that have both. The methods disagree on it if two put it in opposite orders, each by more than any stated margin, and it's otherwise too close to tell if one is within that margin. Signs are counted likewise. A percentage is null where the mean size is within the margin. Agreement between methods doesn't show that they're right.", "quantities": [{"quantity": "adsorption energy, in eV", "methods_and_checks": ["Plane-wave PAW DFT, with one adsorbate in a periodic slab's cell. A learned potential proposed the poses, r²SCAN+rVV10 relaxed the best, and the other functionals took its lowest structure, which they relaxed again on metals and left as it was elsewhere, so another form may be lower in them. Each value is for the lowest structure found in which the adsorbate stays whole, counted from the clean slab and the free adsorbate, and is negative for binding. A member that reacted in every start, or in effect in its lowest structure, is missing. Reactions weren't searched for and no barrier was calculated, so a member with no remark on a lower product may be only metastable too. Members can also differ in their cell, as each one's coverage shows, and unlike surfaces in their slab's thickness and in how fully they're ended."], "members": [{"member": "Si(111), with one CH₃ on each top Si atom", "note": "0.9 per nm²; no bond to the surface; its class is unchecked against measurements", "r²SCAN+rVV10": -0.27, "rev-vdW-DF2": -0.26, "RPBE-D3": -0.28, "HSE06-D3": -0.31, "ωB97M-V": -0.31}, {"member": "Si(111), with one Cl on each top Si atom", "note": "0.9 per nm²; no bond to the surface; its class is unchecked against measurements", "r²SCAN+rVV10": -0.28, "rev-vdW-DF2": -0.28, "RPBE-D3": -0.3, "HSE06-D3": -0.34, "ωB97M-V": -0.33}, {"member": "Si(111), with one H on each top Si atom", "note": "0.9 per nm²; no bond to the surface; its class is unchecked against measurements", "r²SCAN+rVV10": -0.25, "rev-vdW-DF2": -0.27, "RPBE-D3": -0.28, "HSE06-D3": -0.36, "ωB97M-V": -0.32}], "agreement": {"margin": 0.05, "all methods": {"on_each_member's_sign": {"agree": 3, "disagree": 0}, "on_each_pair's_order": {"agree": 0, "disagree": 0, "too_close_to_tell": 3}}, "rev-vdW-DF2 against r²SCAN+rVV10": {"on_each_member's_sign": {"agree": 3, "disagree": 0}, "on_each_pair's_order": {"agree": 0, "disagree": 0, "too_close_to_tell": 3}, "mean_difference": -0.00333, "mean_absolute_difference_as_percent_of_the_mean_size": 3.8, "mean_absolute_difference_in_changes_between_members_as_percent_of_their_mean_size": null}, "RPBE-D3 against r²SCAN+rVV10": {"on_each_member's_sign": {"agree": 3, "disagree": 0}, "on_each_pair's_order": {"agree": 0, "disagree": 0, "too_close_to_tell": 3}, "mean_difference": -0.02, "mean_absolute_difference_as_percent_of_the_mean_size": 7.5, "mean_absolute_difference_in_changes_between_members_as_percent_of_their_mean_size": null}, "HSE06-D3 against r²SCAN+rVV10": {"on_each_member's_sign": {"agree": 3, "disagree": 0}, "on_each_pair's_order": {"agree": 0, "disagree": 0, "too_close_to_tell": 3}, "mean_difference": -0.07, "mean_absolute_difference_as_percent_of_the_mean_size": 26.2, "mean_absolute_difference_in_changes_between_members_as_percent_of_their_mean_size": null}, "ωB97M-V against r²SCAN+rVV10": {"on_each_member's_sign": {"agree": 3, "disagree": 0}, "on_each_pair's_order": {"agree": 0, "disagree": 0, "too_close_to_tell": 3}, "mean_difference": -0.0533, "mean_absolute_difference_as_percent_of_the_mean_size": 20.0, "mean_absolute_difference_in_changes_between_members_as_percent_of_their_mean_size": null}}}]}